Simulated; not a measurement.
{"series": "The (50-51) twin boundary in WC type crystals", "what_changes": "the crystal", "about": "These values are gathered from the members' own records, and the series may have further members that aren't given here. A pair of members is compared in the methods that have both. The methods disagree on it if two put it in opposite orders, each by more than any stated margin, and it's otherwise too close to tell if one is within that margin. Signs are counted likewise. A percentage is null where the mean size is within the margin. Agreement between methods doesn't show that they're right.", "quantities": [{"quantity": "the boundary's energy, in J/m²", "methods_and_checks": ["DFT at 0 K in the DFT code, on the lowest form that a search with potentials found, but for any that was set aside. r²SCAN relaxed it, and PBEsol and RPBE are single points, scaled to their own bulk volumes. The boundary has the crystal's own composition. The parted faces keep the boundary's repeat, with no larger reconstruction, and may keep part of the boundary. A larger repeat or a further search may find a weaker cut. Our energies of conducting compounds' boundaries have no lab check, as we found no usable measurement."], "members": [{"member": "MoP", "note": "Few or none of the search's random starts led straight to this form, so a lower one may well exist. The grains are distorted even in their middles (an atom's neighbours lie up to 0.13 Å from their places), so the two boundaries interact. ", "r²SCAN": 1.478, "PBEsol": 1.438, "RPBE": 1.314}, {"member": "TaN", "note": "Few or none of the search's random starts led straight to this form, so a lower one may well exist.", "r²SCAN": 2.638, "PBEsol": 2.631, "RPBE": 2.279}], "agreement": {"margin": 0.02, "all methods": {"on_each_member's_sign": {"agree": 2, "disagree": 0}, "on_each_pair's_order": {"agree": 1, "disagree": 0}}, "PBEsol against r²SCAN": {"on_each_member's_sign": {"agree": 2, "disagree": 0}, "on_each_pair's_order": {"agree": 1, "disagree": 0}, "mean_difference": -0.0235, "mean_absolute_difference_as_percent_of_the_mean_size": 1.1, "mean_absolute_difference_in_changes_between_members_as_percent_of_their_mean_size": 2.8}, "RPBE against r²SCAN": {"on_each_member's_sign": {"agree": 2, "disagree": 0}, "on_each_pair's_order": {"agree": 1, "disagree": 0}, "mean_difference": -0.261, "mean_absolute_difference_as_percent_of_the_mean_size": 12.7, "mean_absolute_difference_in_changes_between_members_as_percent_of_their_mean_size": 16.8}}}, {"quantity": "the work of separation, in J/m²", "methods_and_checks": ["DFT at 0 K in the DFT code, on the lowest form that a search with potentials found, but for any that was set aside. r²SCAN relaxed it, and PBEsol and RPBE are single points, scaled to their own bulk volumes. The boundary has the crystal's own composition. The parted faces keep the boundary's repeat, with no larger reconstruction, and may keep part of the boundary. A larger repeat or a further search may find a weaker cut. Our energies of conducting compounds' boundaries have no lab check, as we found no usable measurement."], "members": [{"member": "MoP", "note": "Few or none of the search's random starts led straight to this form, so a lower one may well exist. The grains are distorted even in their middles (an atom's neighbours lie up to 0.13 Å from their places), so the two boundaries interact. ", "r²SCAN": 3.15, "PBEsol": 3.53, "RPBE": 2.59}, {"member": "TaN", "note": "Few or none of the search's random starts led straight to this form, so a lower one may well exist.", "r²SCAN": 3.76, "PBEsol": 4.02, "RPBE": 2.88}], "agreement": {"margin": 0.04, "all methods": {"on_each_member's_sign": {"agree": 2, "disagree": 0}, "on_each_pair's_order": {"agree": 1, "disagree": 0}}, "PBEsol against r²SCAN": {"on_each_member's_sign": {"agree": 2, "disagree": 0}, "on_each_pair's_order": {"agree": 1, "disagree": 0}, "mean_difference": 0.32, "mean_absolute_difference_as_percent_of_the_mean_size": 9.3, "mean_absolute_difference_in_changes_between_members_as_percent_of_their_mean_size": 19.7}, "RPBE against r²SCAN": {"on_each_member's_sign": {"agree": 2, "disagree": 0}, "on_each_pair's_order": {"agree": 1, "disagree": 0}, "mean_difference": -0.72, "mean_absolute_difference_as_percent_of_the_mean_size": 20.8, "mean_absolute_difference_in_changes_between_members_as_percent_of_their_mean_size": 52.5}}}, {"quantity": "the excess volume, in Å³/Å²", "methods_and_checks": ["DFT at 0 K in the DFT code, on the lowest form that a search with potentials found, but for any that was set aside. r²SCAN relaxed it, and PBEsol and RPBE are single points, scaled to their own bulk volumes. The boundary has the crystal's own composition. The parted faces keep the boundary's repeat, with no larger reconstruction, and may keep part of the boundary. A larger repeat or a further search may find a weaker cut. Our energies of conducting compounds' boundaries have no lab check, as we found no usable measurement."], "members": [{"member": "MoP", "note": "Few or none of the search's random starts led straight to this form, so a lower one may well exist. The grains are distorted even in their middles (an atom's neighbours lie up to 0.13 Å from their places), so the two boundaries interact. ", "r²SCAN": 0.23}, {"member": "TaN", "note": "Few or none of the search's random starts led straight to this form, so a lower one may well exist.", "r²SCAN": 0.4}]}]}